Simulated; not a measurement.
{"series": "Single impacts of Ar at 14 eV on graphite(0001), aimed at point 1 of an evenly scattered sequence", "what_changes": "the angle from the normal", "about": "These values are gathered from the members' own records, and the series may have further members that aren't given here. A pair of members is compared in the methods that have both. The methods disagree on it if two put it in opposite orders, each by more than any stated margin, and it's otherwise too close to tell if one is within that margin. Signs are counted likewise. A percentage is null where the mean size is within the margin. Agreement between methods doesn't show that they're right.", "quantities": [{"quantity": "the share of its energy that the projectile takes away, in %", "methods_and_checks": ["Each value is from one trajectory of a neutral atom into a slab at rest, by Born–Oppenheimer dynamics in VASP in the functional that is named. In r²SCAN this method passed our check against measured scattering and trapping of noble gases on graphite, which doesn't test damage or sputtering. The periodic cells are small, which can change what leaves and the damage. Such cells were tested against much larger ones with Ar, on a learned potential. Where either cell lost an atom off its top, both lost as many in about 70%. The counts of broken bonds differed by 28% of their mean. Bonds are judged by distance."], "members": [{"member": "45°", "note": "In r²SCAN: The Ar is reflected, and keeps 6.08 eV (43.4% of its energy). Nothing else leaves within 174 fs. No bond is left broken or new. Its own record lists a doubt.", "r²SCAN": 43.4}, {"member": "60°", "note": "In r²SCAN: The Ar is reflected, and keeps 9.49 eV (67.8% of its energy). Nothing else leaves within 201 fs. No bond is left broken or new. Its own record lists a doubt.", "r²SCAN": 67.8, "PBEsol": 68.6}]}, {"quantity": "the projectile's greatest depth beneath the host's highest atom, in Å", "methods_and_checks": ["Each value is from one trajectory of a neutral atom into a slab at rest, by Born–Oppenheimer dynamics in VASP in the functional that is named. In r²SCAN this method passed our check against measured scattering and trapping of noble gases on graphite, which doesn't test damage or sputtering."], "members": [{"member": "45°", "note": "Its own record lists a doubt.", "r²SCAN": -1.63}, {"member": "60°", "note": "Its own record lists a doubt.", "r²SCAN": -1.91, "PBEsol": -1.88}]}, {"quantity": "the greatest kinetic energy of any of the slab's atoms, in eV", "methods_and_checks": ["Each value is from one trajectory of a neutral atom into a slab at rest, by Born–Oppenheimer dynamics in VASP in the functional that is named. In r²SCAN this method passed our check against measured scattering and trapping of noble gases on graphite, which doesn't test damage or sputtering."], "members": [{"member": "45°", "note": "Its own record lists a doubt.", "r²SCAN": 1.31}, {"member": "60°", "note": "Its own record lists a doubt.", "r²SCAN": 0.65, "PBEsol": 0.67}]}, {"quantity": "the potential energy at the step with the greatest force on the projectile, in eV", "methods_and_checks": ["Single points in VASP on structures from one r²SCAN trajectory for each member, counted from the slab at rest and the projectile far away. All the methods share those structures, and what an impact leaves is partly chance, so their agreement doesn't make a jump between members a trend. No such energy has been checked against a measurement."], "members": [{"member": "45°", "note": "Its own record lists a doubt.", "r²SCAN": 4.65, "r²SCAN+rVV10": 4.48, "PBEsol": 4.24, "RPBE": 4.97}, {"member": "60°", "note": "Its own record lists a doubt.", "r²SCAN": 2.66, "r²SCAN+rVV10": 2.52, "PBEsol": 2.42, "RPBE": 2.95}], "agreement": {"margin": 0.2, "all methods": {"on_each_member's_sign": {"agree": 2, "disagree": 0}, "on_each_pair's_order": {"agree": 1, "disagree": 0}}, "r²SCAN+rVV10 against r²SCAN": {"on_each_member's_sign": {"agree": 2, "disagree": 0}, "on_each_pair's_order": {"agree": 1, "disagree": 0}, "mean_difference": -0.155, "mean_absolute_difference_as_percent_of_the_mean_size": 4.2, "mean_absolute_difference_in_changes_between_members_as_percent_of_their_mean_size": 1.5}, "PBEsol against r²SCAN": {"on_each_member's_sign": {"agree": 2, "disagree": 0}, "on_each_pair's_order": {"agree": 1, "disagree": 0}, "mean_difference": -0.325, "mean_absolute_difference_as_percent_of_the_mean_size": 8.9, "mean_absolute_difference_in_changes_between_members_as_percent_of_their_mean_size": 8.5}, "RPBE against r²SCAN": {"on_each_member's_sign": {"agree": 2, "disagree": 0}, "on_each_pair's_order": {"agree": 1, "disagree": 0}, "mean_difference": 0.305, "mean_absolute_difference_as_percent_of_the_mean_size": 8.3, "mean_absolute_difference_in_changes_between_members_as_percent_of_their_mean_size": 1.5}}}]}